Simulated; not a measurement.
{"material": "Pbam Bi₂Al₄O₉(010) on P4₂/mnm SnO₂(100)", "family": "junctions of semiconductors and insulators", "design": {"substrate": "SnO2", "film": "Bi2Al4O9", "fit": 1}, "method": "One abrupt interface between two stoichiometric slabs in vacuum, at 0 K, with the film strained to the substrate. Indices are on the axes of each space group's standard setting. Each crystal was relaxed beforehand in r²SCAN+rVV10 in VASP. The learned potential PET-MAD ranked its faces and endings, and with D3 chose the arrangement, and but for magnetic metals and some other magnets set the film's thinning and inner displacements and each slab's far face, which DFT holds as they are. r²SCAN+rVV10 in our DFT code (PAW, 480 eV, dipole correction) relaxed up to 6 Å on each side of the interface, and the same atoms of each slab alone, for up to three pairs of endings. The values are those of the pair with the highest work of separation less the cost of its two cuts, which is the potential's less what the bare slabs gain in DFT. Band edges are those of the unstrained bulk crystals in HSE06, plus any spin–orbit shift from r²SCAN in VASP, lined up by the atoms' potentials in each slab's middle, and followed to the interface along any field there.", "check_against_measurements": {"summary": "The valence offsets were compared with published measurements on 103 pairs, whatever face was measured, and the conduction offsets on 40, many of them derived from measured gaps. They were 0.91 and 0.93 eV off (root mean square). Half of the valence offsets were within 0.38 eV, but 19 missed by over 1 eV, and the worst by 3.9 eV. Sorted afterwards, those with a face that is said to be made neutral by a partly filled plane, or with a warning of a field, did no better than predicting no change, and those with a gap of over 6 eV were about 1.2 eV off. The work and the dipole are unchecked. About a fifth of the library was added after this comparison: most of its magnets, ordered alloys and semimetals, every crystal of over 24 atoms, and those with Pr, Nd or a noble gas.", "properties": {"valence offset": {"bar": "missed, with a mean error in a change of 0.92 eV, against a bar of 0.35 and 1.76 for predicting no change", "least_change_taken_as_resolved": "0.95 eV"}, "conduction offset": {"bar": "missed, with a mean error in a change of 0.70 eV, against a bar of 0.35 and 1.42 for predicting no change", "least_change_taken_as_resolved": "0.95 eV"}}}, "warnings": ["Only those faces of Bi₂Al₄O₉ that have small cells were tried, so it may have one of lower energy.", "Nothing tests how far the two crystals would react in time, or whether this interface could be grown. Other faces, endings or oxygen contents can give very different values."], "substrate": {"formula": "SnO2", "space_group": "P4_2/mnm", "lattice_lengths_A": [4.752, 4.752, 3.205], "face": "(100)", "cells_in_the_ending": 1, "outer_planes_before_relaxing": "O, Sn at 0.9 Å, O at 1.8 Å, O at 2.4 Å", "on_the_relaxed_bare_face": "each element's outermost atom lies at a depth of 0.0 Å for O and 1.0 Å for Sn", "hse06_gap_eV": 2.85, "r2scan_rvv10_gap_without_spin_orbit_coupling_eV": 1.75, "spin_orbit_coupling_included": true, "bare_ionisation_energy_eV": 9.28, "bare_electron_affinity_eV": 6.43}, "film": {"formula": "Bi2Al4O9", "space_group": "Pbam", "lattice_lengths_A": [7.695, 8.102, 5.677], "face": "(010)", "cells_in_the_ending": 1, "outer_planes_before_relaxing": "Bi, O₂ at 0.3 Å, Al at 1.4 Å, O₂ at 2.1 Å", "on_the_relaxed_bare_face": "each element's outermost atom lies at a depth of 0.0 Å for Bi, 0.2 Å for O and 1.5 Å for Al", "note": "The lattice lengths are the unstrained crystal's, and the bare levels the strained film's.", "hse06_gap_eV": 3.86, "r2scan_rvv10_gap_without_spin_orbit_coupling_eV": 3.17, "spin_orbit_coupling_included": true, "bare_ionisation_energy_eV": 6.46, "bare_electron_affinity_eV": 2.6}, "fit": "1 cell of Bi₂Al₄O₉(010) on 3 of SnO₂(100), with [001] along [01-1], in 45.7 Å² and 147 atoms; the film is strained by +5.0% and −0.4% in the plane and −1.8% along its normal", "values": {"valence_offset_eV": 1.35, "conduction_offset_eV": 2.36, "work_of_separation_J_per_m2": 0.58, "shortest_distance_across_A": 2.19, "interface_dipole_eV": -1.47, "alignment": "staggered (type II), with the lower conduction edge in SnO₂ and the higher valence edge in Bi₂Al₄O₉"}, "standard_errors": {}, "definitions": {"valence_offset_eV": "The film's valence edge less the substrate's.", "conduction_offset_eV": "The film's conduction edge less the substrate's.", "work_of_separation_J_per_m2": "The energy to part the interface into two relaxed slabs, with the film still strained.", "shortest_distance_across_A": "The shortest distance between an atom of the substrate and one of the film.", "interface_dipole_eV": "How far joining raises the film's levels against the substrate's, from where a common vacuum level puts them."}, "search": ["the learned potential PET-MAD, with D3's dispersion, relaxed 32 placings, and has a work of separation of 0.50 J/m² for this one", "SnO₂ ends, before relaxing and in one cell of its face, in O, Sn at 0.9 Å, O at 1.8 Å, O at 2.4 Å", "Bi₂Al₄O₉ ends, before relaxing and in one cell of its face, in Bi, O₂ at 0.3 Å, Al at 1.4 Å, O₂ at 2.1 Å"], "other_endings": [], "bonding": "shortest distance across 2.19 Å (O–Sn, the film's atom first); contacts within 1.17 times their covalent radii and 0.7 Å of both atoms' shortest: O–Sn 2.2 per nm² at 2.19 Å, Bi–O 2.2 per nm² at 2.32 Å", "structure": {"cell_A": [[3.205, 4.752, 0.0], [-6.41, 4.752, 0.0], [0.0, 0.0, 56.0]], "symbols": "O Sn O O Sn O O Sn O O Sn O O Sn O O Sn O O Sn O O Sn O O Sn O O Sn O O Sn O O Sn O O Sn O O Sn O O Sn O O Sn O O Sn O O Sn O O Sn O O Sn O O Sn O O Sn O O Sn O O Sn O Bi O O Al O O Al Al O O O Al Bi O O O O Bi Al O O Al Al O O O Al Bi O O O O Bi Al O O Al Al O O O Al Bi O O O O Bi Al O O Al Al O O O Al Bi O O O O Bi Al O O Al Al O O O Al O O Bi", "substrate_atoms": 72, "positions_from_the_learned_potential_A": [[-3.21, 6.48, 7.56], [-1.6, 7.07, 8.59], [-3.2, 8.18, 9.45], [-1.6, 5.72, 10.11], [-3.21, 4.76, 10.99], [-4.81, 3.82, 11.9], [-3.2, 6.2, 12.45], [-1.6, 7.13, 13.37], [-3.2, 8.05, 14.29], [-1.6, 5.68, 14.82], [-3.2, 4.75, 15.74], [-4.81, 3.83, 16.67], [-3.2, 6.2, 17.19], [-1.6, 7.13, 18.12], [-3.2, 8.05, 19.04], [-1.6, 5.68, 19.57], [-3.2, 4.75, 20.49], [-4.81, 3.84, 21.42], [-3.17, 6.17, 22.0], [-1.58, 7.17, 22.91], [-3.24, 8.1, 23.73], [-1.57, 5.86, 24.51], [-3.17, 4.79, 25.39], [-4.87, 3.88, 26.08], [-0.0, 1.73, 7.56], [-4.81, 7.07, 8.59], [0.0, 3.43, 9.45], [-4.81, 5.72, 10.11], [-0.0, 0.01, 10.99], [1.6, 3.82, 11.9], [0.0, 1.45, 12.45], [1.6, 2.38, 13.37], [0.0, 3.3, 14.29], [-4.81, 5.68, 14.82], [0.0, 0.0, 15.74], [1.6, 3.83, 16.67], [-0.0, 1.45, 17.19], [1.6, 2.38, 18.12], [0.0, 3.3, 19.04], [-4.81, 5.68, 19.57], [0.0, 0.0, 20.49], [1.6, 3.8, 21.39], [-0.01, 1.41, 21.99], [-4.8, 7.09, 22.83], [0.03, 3.33, 23.69], [-4.81, 5.85, 24.51], [3.17, 4.74, 25.18], [1.63, 4.2, 26.34], [-0.0, 6.48, 7.56], [-1.6, 2.32, 8.59], [-3.2, 3.43, 9.45], [1.6, 5.72, 10.11], [-0.0, 4.76, 10.99], [-1.6, 3.82, 11.9], [0.0, 6.2, 12.45], [-1.6, 2.38, 13.37], [-3.2, 3.3, 14.29], [1.6, 5.68, 14.82], [-0.0, 4.75, 15.74], [-1.6, 3.83, 16.67], [0.0, 6.2, 17.19], [-1.6, 2.38, 18.12], [-3.2, 3.3, 19.04], [1.6, 5.68, 19.57], [-0.0, 4.75, 20.49], [-1.6, 3.82, 21.39], [-0.02, 6.19, 21.99], [-1.63, 2.41, 22.86], [-3.2, 3.42, 23.78], [1.58, 5.79, 24.35], [0.03, 4.62, 25.2], [-1.53, 3.84, 26.15], [1.97, 4.41, 48.44], [-5.92, 5.41, 48.21], [-4.08, 7.54, 47.26], [0.99, 1.71, 46.91], [-0.45, 2.79, 46.6], [1.08, 5.24, 46.68], [-0.41, 4.46, 45.73], [-1.99, 2.16, 45.76], [-4.93, 5.5, 45.52], [-0.5, 6.31, 45.32], [-2.21, 4.0, 45.39], [-3.54, 4.93, 44.63], [2.7, 4.16, 44.64], [-1.17, 1.51, 44.24], [0.44, 3.86, 44.23], [-2.82, 6.21, 43.59], [-4.38, 3.81, 43.52], [-0.72, 6.48, 43.19], [-0.18, 2.55, 43.16], [-5.3, 6.25, 42.58], [-3.68, 8.63, 42.47], [-5.16, 4.49, 41.9], [-3.63, 6.76, 41.92], [-1.19, 3.24, 41.91], [-1.9, 7.37, 41.35], [-3.5, 5.0, 41.21], [-2.17, 3.96, 40.64], [1.5, 4.72, 40.63], [-6.03, 5.05, 40.26], [-4.42, 7.41, 40.25], [-1.22, 5.04, 39.58], [-2.82, 2.68, 39.57], [-1.7, 7.1, 39.2], [1.03, 1.59, 39.19], [-0.3, 2.62, 38.63], [1.3, 5.0, 38.49], [-0.43, 4.38, 37.92], [-1.96, 2.11, 37.94], [-4.4, 5.63, 37.93], [-0.48, 6.25, 37.37], [-2.09, 3.88, 37.23], [-3.42, 4.91, 36.67], [2.52, 4.15, 36.65], [-1.17, 1.46, 36.28], [0.44, 3.82, 36.28], [-2.77, 6.19, 35.6], [-4.37, 3.84, 35.6], [-0.69, 6.53, 35.23], [-0.21, 2.53, 35.21], [-5.29, 6.25, 34.65], [-3.68, 8.63, 34.51], [-5.16, 4.49, 33.94], [-3.63, 6.76, 33.96], [-1.19, 3.24, 33.95], [-1.92, 7.37, 33.39], [-3.5, 5.0, 33.28], [-2.21, 3.93, 32.7], [1.56, 4.77, 32.62], [-5.96, 5.05, 32.24], [-4.43, 7.43, 32.33], [-1.21, 4.96, 31.65], [-2.82, 2.63, 31.65], [-1.86, 7.07, 31.17], [-5.26, 6.34, 31.19], [-0.21, 2.49, 30.44], [1.32, 4.94, 30.5], [-0.43, 4.33, 30.1], [-2.02, 2.04, 30.13], [-3.89, 5.83, 30.2], [-0.41, 6.03, 29.33], [-2.0, 3.73, 29.27], [-3.45, 4.76, 28.9], [-3.08, 5.75, 27.38], [-4.76, 3.6, 28.77], [-1.18, 6.83, 27.44]], "relaxed_positions_A": [[-3.21, 6.48, 7.56], [-1.6, 7.07, 8.59], [-3.2, 8.18, 9.45], [-1.6, 5.72, 10.11], [-3.21, 4.76, 10.99], [-4.81, 3.82, 11.9], [-3.2, 6.2, 12.45], [-1.6, 7.13, 13.37], [-3.2, 8.05, 14.29], [-1.6, 5.68, 14.82], [-3.2, 4.75, 15.74], [-4.81, 3.83, 16.67], [-3.2, 6.2, 17.19], [-1.6, 7.13, 18.12], [-3.2, 8.05, 19.04], [-1.6, 5.68, 19.57], [-3.2, 4.75, 20.49], [-4.81, 3.83, 21.41], [-3.18, 6.17, 21.99], [-1.59, 7.16, 22.91], [-3.24, 8.11, 23.7], [-1.58, 5.85, 24.5], [-3.17, 4.77, 25.39], [-4.86, 3.84, 26.04], [-0.0, 1.73, 7.56], [-4.81, 7.07, 8.59], [0.0, 3.43, 9.45], [-4.81, 5.72, 10.11], [-0.0, 0.01, 10.99], [1.6, 3.82, 11.9], [0.0, 1.45, 12.45], [1.6, 2.38, 13.37], [0.0, 3.3, 14.29], [-4.81, 5.68, 14.82], [0.0, 0.0, 15.74], [1.6, 3.83, 16.67], [0.0, 1.45, 17.19], [1.6, 2.38, 18.12], [0.0, 3.3, 19.04], [-4.81, 5.68, 19.57], [0.0, 0.0, 20.49], [1.6, 3.8, 21.38], [-0.01, 1.41, 21.97], [-4.8, 7.09, 22.83], [0.03, 3.35, 23.67], [-4.81, 5.85, 24.5], [3.17, 4.73, 25.18], [1.63, 4.15, 26.31], [-0.0, 6.48, 7.56], [-1.6, 2.32, 8.59], [-3.2, 3.43, 9.45], [1.6, 5.72, 10.11], [-0.0, 4.76, 10.99], [-1.6, 3.82, 11.9], [0.0, 6.2, 12.45], [-1.6, 2.38, 13.37], [-3.2, 3.3, 14.29], [1.6, 5.68, 14.82], [0.0, 4.75, 15.74], [-1.6, 3.83, 16.67], [0.0, 6.2, 17.19], [-1.6, 2.38, 18.12], [-3.2, 3.3, 19.04], [1.6, 5.68, 19.57], [0.0, 4.75, 20.49], [-1.6, 3.81, 21.38], [-0.02, 6.19, 21.98], [-1.62, 2.41, 22.86], [-3.2, 3.43, 23.75], [1.58, 5.78, 24.34], [0.03, 4.62, 25.21], [-1.54, 3.79, 26.09], [1.96, 4.41, 48.45], [-5.93, 5.41, 48.22], [-4.09, 7.53, 47.26], [0.98, 1.7, 46.92], [-0.46, 2.79, 46.6], [1.07, 5.24, 46.68], [-0.41, 4.45, 45.73], [-2.0, 2.15, 45.77], [-4.94, 5.5, 45.53], [-0.51, 6.3, 45.33], [-2.21, 4.0, 45.39], [-3.55, 4.93, 44.63], [2.69, 4.16, 44.64], [-1.18, 1.5, 44.24], [0.43, 3.86, 44.23], [-2.83, 6.21, 43.59], [-4.39, 3.81, 43.52], [-0.73, 6.48, 43.2], [-0.19, 2.55, 43.17], [-5.31, 6.25, 42.58], [-3.69, 8.62, 42.47], [-5.17, 4.48, 41.9], [-3.64, 6.75, 41.92], [-1.2, 3.24, 41.91], [-1.91, 7.37, 41.35], [-3.51, 4.99, 41.22], [-2.18, 3.96, 40.65], [1.49, 4.72, 40.63], [-6.04, 5.05, 40.26], [-4.43, 7.41, 40.26], [-1.22, 5.03, 39.58], [-2.83, 2.68, 39.58], [-1.71, 7.09, 39.21], [1.02, 1.58, 39.2], [-0.31, 2.61, 38.63], [1.29, 5.0, 38.49], [-0.44, 4.38, 37.92], [-1.97, 2.11, 37.94], [-4.41, 5.62, 37.93], [-0.49, 6.24, 37.37], [-2.09, 3.87, 37.23], [-3.43, 4.91, 36.67], [2.51, 4.14, 36.66], [-1.17, 1.46, 36.28], [0.43, 3.81, 36.28], [-2.78, 6.19, 35.6], [-4.38, 3.83, 35.61], [-0.69, 6.52, 35.23], [-0.22, 2.53, 35.22], [-5.3, 6.25, 34.65], [-3.69, 8.62, 34.51], [-5.17, 4.48, 33.94], [-3.64, 6.75, 33.96], [-1.2, 3.24, 33.95], [-1.93, 7.36, 33.37], [-3.51, 4.99, 33.27], [-2.22, 3.93, 32.71], [1.55, 4.75, 32.63], [-5.97, 5.04, 32.24], [-4.44, 7.42, 32.32], [-1.23, 4.96, 31.64], [-2.84, 2.63, 31.64], [-1.86, 7.07, 31.21], [-5.27, 6.33, 31.19], [-0.22, 2.49, 30.45], [1.31, 4.93, 30.5], [-0.43, 4.33, 30.1], [-2.02, 2.03, 30.13], [-3.92, 5.82, 30.19], [-0.41, 6.02, 29.31], [-2.0, 3.72, 29.26], [-3.45, 4.75, 28.89], [-3.05, 5.72, 27.36], [-4.77, 3.6, 28.71], [-1.16, 6.81, 27.44]], "largest_force_eV_per_A": 0.058}, "run_times": ["structure search with the learned potential PET-MAD and D3 (147 atoms): 393 s on 16 vCPUs (Intel Xeon).", "r²SCAN+rVV10 potentials and edges of a bulk crystal in our DFT code, 2 runs (6 to 30 atoms): 6 to 7 s each on 16 vCPUs (AMD EPYC, Intel Xeon).", "HSE06 band edges of a bulk crystal in our DFT code (6 atoms): 5 s on 16 vCPUs (AMD EPYC).", "HSE06 band edges of a bulk crystal in our DFT code (30 atoms): 16 s on 60 vCPUs (AMD EPYC).", "r²SCAN+rVV10 relaxation of a slab in our DFT code, 3 runs (72 to 147 atoms): 50 to 384 s each on 16 vCPUs (AMD EPYC).", "r²SCAN+rVV10 single point of a slab in our DFT code, 3 runs (72 to 147 atoms): 51 to 252 s each on 16 vCPUs (AMD EPYC, Intel Xeon)."]}